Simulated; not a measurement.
{"material": "F-43m AlP(110) on R3c BiAlO₃(11-20)", "family": "junctions of semiconductors and insulators", "design": {"substrate": "BiAlO3", "film": "AlP", "fit": 1}, "method": "One abrupt interface between two stoichiometric slabs in vacuum, at 0 K, with the film strained to the substrate. Indices are on the axes of each space group's standard setting. Each crystal was relaxed beforehand in r²SCAN+rVV10 in VASP. The learned potential PET-MAD ranked its faces and endings, and with D3 chose the arrangement, and but for magnetic metals and some other magnets set the film's thinning and inner displacements and each slab's far face, which DFT holds as they are. r²SCAN+rVV10 in our DFT code (PAW, 480 eV, dipole correction) relaxed up to 6 Å on each side of the interface, and the same atoms of each slab alone, for up to three pairs of endings. The values are those of the pair with the highest work of separation less the cost of its two cuts, which is the potential's less what the bare slabs gain in DFT. That pair's bare substrate is then looked up in a table, made once beforehand, of the slabs that this library's calculations relaxed for the same cut of that face. The lowest in the same cell and on the same k-mesh is taken, unless one on another mesh, or in a smaller cell that tiles this one, is clearly lower. Any with more paired anions is passed over. The table's slab is run as it stands, in this cell and on this k-mesh, and here it's 0.15 J/m² lower than the search's own. So the work of separation, the substrate's bare levels and the dipole are that slab's. The bare film is the search's own, and may not be its lowest. The field that carries the joined cell's band edges to the interface is still fitted with the search's own slab. Band edges are those of the unstrained bulk crystals in HSE06, plus any spin–orbit shift, lined up by the atoms' potentials in each slab's middle, and followed to the interface along any field there. The spin–orbit shifts of BiAlO₃ are HSE06's own, on that build. They're how far the whole zone's edges move, against the mean potential, when the coupling is turned on.", "check_against_measurements": {"summary": "The valence offsets were compared with published measurements on 103 pairs, whatever face was measured, and the conduction offsets on 40, many of them derived from measured gaps. They were 0.91 and 0.93 eV off (root mean square). Half of the valence offsets were within 0.38 eV, but 19 missed by over 1 eV, and the worst by 3.9 eV. Sorted afterwards, those with a face that is said to be made neutral by a partly filled plane, or with a warning of a field, did no better than predicting no change, and those with a gap of over 6 eV were about 1.2 eV off. The work and the dipole are unchecked. About a fifth of the library was added after this comparison: most of its magnets, ordered alloys and semimetals, every crystal of over 24 atoms, and those with Pr, Nd or a noble gas.", "properties": {"valence offset": {"bar": "missed, with a mean error in a change of 0.92 eV, against a bar of 0.35 and 1.76 for predicting no change", "least_change_taken_as_resolved": "0.95 eV"}, "conduction offset": {"bar": "missed, with a mean error in a change of 0.70 eV, against a bar of 0.35 and 1.42 for predicting no change", "least_change_taken_as_resolved": "0.95 eV"}}}, "known_limit": "Our DFT code often warns that a k-mesh, which is shifted off Γ, lacks the crystal's symmetry. For 107 bulk crystals with that warning, the HSE06 gaps were within 0.1 eV of VASP's. Its effect on the slabs is untested.", "warnings": ["Nothing tests how far the two crystals would react in time, or whether this interface could be grown. Other faces, endings or oxygen contents can give very different values."], "caution": "Some of these results are doubtful; see the notes after them.", "substrate": {"formula": "BiAlO3", "space_group": "R3c", "lattice_lengths_A": [5.351, 5.351, 13.242], "face": "(11-20)", "cells_in_the_ending": 1, "outer_planes_before_relaxing": "O₂, Bi₂Al₂O at 1.4 Å, O at 1.7 Å, O₄ at 2.8 Å (the cut goes through a plane of O₄, and leaves it partly filled, with O₂)", "on_the_relaxed_bare_face": "each element's outermost atom lies at a depth of 0.0 Å for O, 0.7 Å for Bi and 1.0 Å for Al", "hse06_gap_eV": 3.56, "r2scan_rvv10_gap_without_spin_orbit_coupling_eV": 3.33, "spin_orbit_coupling_included": true, "bare_ionisation_energy_eV": null, "bare_electron_affinity_eV": null}, "film": {"formula": "AlP", "space_group": "F-43m", "lattice_lengths_A": [5.464, 5.464, 5.464], "face": "(110)", "cells_in_the_ending": 1, "outer_planes_before_relaxing": "AlP, AlP at 1.9 Å", "on_the_relaxed_bare_face": "each element's outermost atom lies at a depth of 0.0 Å for P and 0.6 Å for Al", "note": "The lattice lengths are the unstrained crystal's, and the bare levels the strained film's.", "hse06_gap_eV": 2.27, "r2scan_rvv10_gap_without_spin_orbit_coupling_eV": 1.86, "spin_orbit_coupling_included": false, "bare_ionisation_energy_eV": 6.2, "bare_electron_affinity_eV": 3.93}, "fit": "2 cells of AlP(110) on 1 of BiAlO₃(11-20), with [001] along [1-10-1], in 40.9 Å² and 110 atoms; the film is strained by −1.1% and −2.1% in the plane and +1.0% along its normal", "values": {"valence_offset_eV": 1.88, "conduction_offset_eV": 0.59, "work_of_separation_J_per_m2": null, "shortest_distance_across_A": 1.75, "interface_dipole_eV": null, "alignment": "staggered (type II), with the lower conduction edge in BiAlO₃ and the higher valence edge in AlP"}, "standard_errors": {}, "definitions": {"valence_offset_eV": "The film's valence edge less the substrate's.", "conduction_offset_eV": "The film's conduction edge less the substrate's.", "work_of_separation_J_per_m2": "The energy to part the interface into two relaxed slabs, with the film still strained.", "shortest_distance_across_A": "The shortest distance between an atom of the substrate and one of the film.", "interface_dipole_eV": "How far joining raises the film's levels against the substrate's, from where a common vacuum level puts them."}, "search": ["BiAlO₃ ends, before relaxing and in one cell of its face, in O₂, Bi₂Al₂O at 1.4 Å, O at 1.7 Å, O₄ at 2.8 Å (the cut goes through a plane of O₄, and leaves it partly filled, with O₂)", "AlP ends, before relaxing and in one cell of its face, in AlP, AlP at 1.9 Å"], "other_endings": null, "bonding": "shortest distance across 1.75 Å (Al–O, the film's atom first); contacts within 1.17 times their covalent radii and 0.7 Å of both atoms' shortest: Al–O 4.9 per nm² at 1.75–1.76 Å, P–Bi 4.9 per nm² at 2.74–2.79 Å", "structure": {"cell_A": [[5.388, 0.0, 0.0], [0.073, 7.593, 0.0], [0.0, 0.0, 51.2]], "symbols": "O O O Bi Bi Al Al O O O O O O Bi Bi Al Al O O O O O O Bi Bi Al Al O O O O O O Bi Bi Al Al O O O O O O Bi Bi Al Al O O O O O O Bi Bi Al Al O O O O O O Bi Bi Al Al O O O Al P Al P Al P Al P Al P Al P Al P Al P Al P Al P Al P Al P Al P Al P Al P Al P Al P Al P Al P Al P", "substrate_atoms": 70, "positions_from_the_learned_potential_A": [[1.52, 5.85, 6.89], [2.09, 2.39, 6.71], [3.32, 0.11, 7.57], [0.17, 0.0, 7.95], [0.89, 3.89, 7.5], [2.9, 6.04, 8.15], [3.02, 1.84, 8.1], [2.83, 4.23, 8.41], [4.53, 1.93, 9.09], [1.7, 6.45, 9.42], [4.52, 6.17, 9.21], [1.82, 1.91, 9.46], [0.56, 4.07, 10.41], [2.76, 3.93, 10.71], [2.68, 0.22, 10.85], [0.26, 2.15, 10.58], [0.34, 5.93, 10.66], [0.4, 0.29, 11.02], [1.91, 5.86, 11.9], [4.4, 2.4, 11.96], [1.73, 2.33, 12.06], [4.62, 5.86, 12.18], [3.15, 0.26, 13.16], [0.06, 0.04, 13.37], [0.1, 3.84, 13.37], [3.06, 5.91, 13.37], [3.02, 2.12, 13.37], [3.19, 4.06, 13.58], [4.58, 2.07, 14.56], [1.71, 6.17, 14.64], [4.41, 6.17, 14.77], [1.89, 2.07, 14.86], [0.5, 4.06, 15.83], [2.79, 3.84, 16.05], [2.76, 0.04, 16.05], [0.33, 2.12, 16.05], [0.37, 5.91, 16.05], [0.46, 0.26, 16.26], [1.92, 5.86, 17.24], [4.37, 2.37, 17.32], [1.68, 2.37, 17.45], [4.62, 5.86, 17.53], [3.15, 0.26, 18.51], [0.06, 0.04, 18.72], [0.1, 3.84, 18.72], [3.06, 5.91, 18.72], [3.02, 2.12, 18.72], [3.19, 4.06, 18.94], [4.47, 2.11, 20.07], [1.67, 6.14, 19.93], [4.39, 6.13, 20.19], [1.75, 2.09, 20.06], [0.51, 4.06, 21.3], [2.79, 3.94, 21.29], [2.74, 0.19, 21.28], [0.38, 2.12, 21.44], [0.4, 5.95, 21.44], [0.46, 0.25, 21.59], [2.05, 5.9, 22.42], [4.81, 2.17, 23.17], [1.95, 2.21, 22.51], [4.88, 5.9, 23.2], [3.31, 0.23, 23.78], [0.21, 0.22, 24.24], [0.25, 4.01, 24.38], [3.1, 5.91, 23.83], [3.06, 2.15, 23.86], [3.36, 4.04, 23.89], [2.03, 5.96, 25.28], [2.01, 2.13, 25.31], [0.68, 0.21, 43.86], [1.82, 2.1, 44.49], [2.98, 2.11, 42.43], [4.33, 0.21, 42.33], [0.28, 0.21, 40.38], [1.68, 2.1, 40.42], [2.98, 2.11, 38.45], [4.33, 0.21, 38.45], [0.27, 0.21, 36.5], [1.65, 2.1, 36.5], [2.98, 2.11, 34.55], [4.33, 0.21, 34.55], [0.27, 0.21, 32.6], [1.65, 2.1, 32.6], [2.99, 2.12, 30.66], [4.33, 0.21, 30.66], [0.25, 0.22, 28.69], [1.64, 2.11, 28.74], [2.94, 2.11, 26.8], [4.34, 0.22, 26.75], [0.72, 4.01, 43.86], [1.85, 5.9, 44.49], [3.01, 5.91, 42.43], [4.37, 4.0, 42.33], [0.32, 4.01, 40.38], [1.72, 5.9, 40.42], [3.01, 5.91, 38.45], [4.37, 4.0, 38.45], [0.3, 4.01, 36.5], [1.69, 5.9, 36.5], [3.01, 5.91, 34.55], [4.37, 4.0, 34.55], [0.3, 4.01, 32.6], [1.69, 5.9, 32.6], [3.02, 5.92, 30.65], [4.36, 4.01, 30.66], [0.3, 4.02, 28.71], [1.68, 5.91, 28.73], [2.96, 5.95, 26.77], [4.35, 4.02, 26.8]], "relaxed_positions_A": [[1.52, 5.85, 6.89], [2.09, 2.39, 6.71], [3.32, 0.11, 7.57], [0.17, 0.0, 7.95], [0.89, 3.89, 7.5], [2.9, 6.04, 8.15], [3.02, 1.84, 8.1], [2.83, 4.23, 8.41], [4.53, 1.93, 9.09], [1.7, 6.45, 9.42], [4.52, 6.17, 9.21], [1.82, 1.91, 9.46], [0.56, 4.07, 10.41], [2.76, 3.93, 10.71], [2.68, 0.22, 10.85], [0.26, 2.15, 10.58], [0.34, 5.93, 10.66], [0.4, 0.29, 11.02], [1.91, 5.86, 11.9], [4.4, 2.4, 11.96], [1.73, 2.33, 12.06], [4.62, 5.86, 12.18], [3.15, 0.26, 13.16], [0.06, 0.04, 13.37], [0.1, 3.84, 13.37], [3.06, 5.91, 13.37], [3.02, 2.12, 13.37], [3.19, 4.06, 13.58], [4.58, 2.07, 14.56], [1.71, 6.17, 14.64], [4.41, 6.17, 14.77], [1.89, 2.07, 14.86], [0.5, 4.06, 15.83], [2.79, 3.84, 16.05], [2.76, 0.04, 16.05], [0.33, 2.12, 16.05], [0.37, 5.91, 16.05], [0.46, 0.26, 16.26], [1.92, 5.86, 17.24], [4.37, 2.37, 17.32], [1.68, 2.37, 17.45], [4.62, 5.86, 17.53], [3.15, 0.26, 18.51], [0.06, 0.04, 18.72], [0.1, 3.84, 18.72], [3.06, 5.91, 18.72], [3.02, 2.12, 18.72], [3.19, 4.06, 18.94], [4.46, 2.11, 20.06], [1.65, 6.14, 19.91], [4.38, 6.13, 20.18], [1.74, 2.09, 20.04], [0.5, 4.06, 21.29], [2.77, 3.94, 21.31], [2.73, 0.19, 21.3], [0.37, 2.12, 21.44], [0.39, 5.95, 21.44], [0.46, 0.25, 21.55], [2.04, 5.9, 22.4], [4.8, 2.16, 23.16], [1.95, 2.21, 22.5], [4.87, 5.91, 23.19], [3.28, 0.23, 23.76], [0.22, 0.22, 24.26], [0.24, 4.01, 24.36], [3.09, 5.91, 23.83], [3.05, 2.14, 23.86], [3.34, 4.04, 23.86], [2.0, 5.96, 25.26], [1.97, 2.12, 25.29], [0.66, 0.22, 43.9], [1.79, 2.11, 44.53], [2.95, 2.12, 42.47], [4.31, 0.21, 42.36], [0.26, 0.22, 40.41], [1.66, 2.11, 40.46], [2.96, 2.12, 38.49], [4.31, 0.21, 38.49], [0.24, 0.22, 36.54], [1.63, 2.11, 36.54], [2.96, 2.12, 34.59], [4.31, 0.21, 34.59], [0.24, 0.22, 32.64], [1.63, 2.11, 32.64], [2.96, 2.12, 30.69], [4.31, 0.21, 30.68], [0.23, 0.22, 28.7], [1.62, 2.11, 28.75], [2.89, 2.11, 26.79], [4.31, 0.21, 26.73], [0.69, 4.02, 43.9], [1.83, 5.91, 44.53], [2.99, 5.92, 42.47], [4.35, 4.01, 42.36], [0.3, 4.02, 40.41], [1.69, 5.91, 40.46], [2.99, 5.92, 38.49], [4.34, 4.01, 38.49], [0.28, 4.02, 36.54], [1.67, 5.91, 36.54], [2.99, 5.92, 34.59], [4.34, 4.01, 34.59], [0.28, 4.02, 32.64], [1.67, 5.91, 32.64], [2.99, 5.92, 30.68], [4.34, 4.01, 30.68], [0.27, 4.02, 28.72], [1.66, 5.91, 28.74], [2.91, 5.94, 26.76], [4.33, 4.02, 26.77]], "largest_force_eV_per_A": 0.02}, "notes_on_the_results": {"warnings": ["BiAlO₃'s bare levels, and so the dipole, are those of its partly filled plane, and may be far from a real surface's. So may the line-up, where the crystals hardly bond.", "Alone, the slab of BiAlO₃ has rearranged, moving an atom of O by 2.3 Å. Its bare levels are that slab's, and the work is measured against it.", "The method joins the film to the table's slab again only where under 0.5 J/m² of work is left, so this joined cell is the search's own, and may not be the lowest. A lower one would have a higher work, and could have another line-up and dipole.", "The comparison with measurements had each search's own bare slabs and joined cell, so it doesn't test a work that is found this way.", "The comparison with measurements had no search of the whole zone, and took every spin–orbit shift from r²SCAN, so it doesn't test how the edges of BiAlO₃ are found here."], "why_null": "Values of bare_ionisation_energy_eV, bare_electron_affinity_eV, work_of_separation_J_per_m2, interface_dipole_eV and other_endings that aren't known to be sound are left out."}, "run_times": ["structure search with the learned potential PET-MAD and D3 (110 atoms): 592 s on 16 vCPUs (AMD EPYC).", "r²SCAN+rVV10 potentials and edges of a bulk crystal in our DFT code, 2 runs (2 to 10 atoms): 5 to 12 s each on 16 vCPUs (AMD EPYC).", "HSE06 band edges of a bulk crystal in our DFT code, 2 runs (2 to 10 atoms): 4 to 10 s each on 16 vCPUs (AMD EPYC).", "r²SCAN+rVV10 relaxation of a slab in our DFT code, 7 runs (40 to 110 atoms): 35 to 345 s each on 16 vCPUs (AMD EPYC, Intel Xeon).", "r²SCAN+rVV10 single point of a slab in our DFT code, 7 runs (40 to 110 atoms): 21 to 179 s each on 16 vCPUs (AMD EPYC, Intel Xeon).", "r²SCAN+rVV10 single point of the table's slab in our DFT code (70 atoms): 58 s on 16 vCPUs (Intel Xeon).", "HSE06 band edges of BiAlO₃, at listed points and over the zone, in our DFT code (10 atoms): 27 s on 16 vCPUs (AMD EPYC).", "HSE06 band edges of BiAlO₃ over the zone, without and with spin–orbit coupling, each started from r²SCAN, in our DFT code (10 atoms): 549 s on 16 vCPUs (Intel Xeon).", "HSE06 band edges of AlP, at listed points and over the zone, in our DFT code (2 atoms): 7 s on 16 vCPUs (Intel Xeon)."]}